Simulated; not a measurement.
{"series": "Substitutional Co at the 1/2⟨111⟩ 71° mixed dislocation in bcc elements", "what_changes": "the host", "about": "These values are gathered from the members' own records, and the series may have further members that aren't given here. A pair of members is compared in the methods that have both. The methods disagree on it if two put it in opposite orders, each by more than any stated margin, and it's otherwise too close to tell if one is within that margin. Signs are counted likewise. A percentage is null where the mean size is within the margin. Agreement between methods doesn't show that they're right.", "quantities": [{"quantity": "the binding energy at the best place found, in eV (positive for attraction)", "methods_and_checks": ["Plane-wave PAW DFT, on periodic arrays of dislocations 1 to 4 nm apart. PBEsol relaxed the structures, or RPBE those of Fe, Co and Ni, and the other methods are single points. This kind of calculation narrowly missed its check against measurements. r²SCAN gave 9 of 13 bindings within a factor of 1.5 (median error 18%), while H in Al, N in Fe, O in Ta and Ag in Al were 36 to 70% too weak. Differences between like cases had 13 of 16 signs right, but a median error of 53%, where 50% was allowed. That covers only the hosts Al, Fe, Ni, Cu, Ag, Ta and W."], "members": [{"member": "Nb", "PBEsol": 0.71, "r²SCAN": 0.59, "RPBE": 0.67}, {"member": "Ta", "PBEsol": 0.99, "r²SCAN": 0.91, "RPBE": 0.95}, {"member": "W", "note": "Its record lists doubts.", "PBEsol": 1.61, "r²SCAN": 1.27, "RPBE": 1.34}], "agreement": {"margin": 0.03, "all methods": {"on_each_member's_sign": {"agree": 3, "disagree": 0}, "on_each_pair's_order": {"agree": 3, "disagree": 0}}, "r²SCAN against PBEsol": {"on_each_member's_sign": {"agree": 3, "disagree": 0}, "on_each_pair's_order": {"agree": 3, "disagree": 0}, "mean_difference": -0.18, "mean_absolute_difference_as_percent_of_the_mean_size": 16.3, "mean_absolute_difference_in_changes_between_members_as_percent_of_their_mean_size": 28.9}, "RPBE against PBEsol": {"on_each_member's_sign": {"agree": 3, "disagree": 0}, "on_each_pair's_order": {"agree": 3, "disagree": 0}, "mean_difference": -0.117, "mean_absolute_difference_as_percent_of_the_mean_size": 10.6, "mean_absolute_difference_in_changes_between_members_as_percent_of_their_mean_size": 25.6}}}]}